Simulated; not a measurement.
{"formula": "FrLiSO4", "space_group": "Pnma", "property": "Bader charges", "method": {"name": "r²SCAN, with Bader's analysis of the density", "program": "our DFT code", "known_error": "In our tests on over 100 crystals, our DFT code's and VASP's mean charges of an element differed by 0.01 e in the median, and by about 0.3 e at most, in perchlorates, where our DFT code's match a calculation with all the electrons."}, "notes": ["A Bader charge is not an oxidation state: in a salt it's usually smaller, and in an alloy it also counts how the atoms share the space.", "Our own script averages the atoms' charges, and gives any maximum of the density on a bond between two like atoms of a non-metal or metalloid to those atoms.", "The values leave out spin–orbit coupling.", "The remaining notes are on the crystal's structure and ground state.", "Nearly all the compounds of Fr from which the hull is built are copies of like elements' compounds, so a missing competing phase is likelier than usual.", "The gap in r²SCAN is typically 20 to 30% too narrow, by our tests."], "structure": {"cell": {"a": 8.842, "b": 5.501, "c": 9.593}, "sites": [["Fr", "4c", 0.0037, 0.25, 0.217], ["Li", "4c", 0.3223, 0.25, 0.9166], ["S", "4c", 0.2037, 0.25, 0.5813], ["O", "4c", 0.0371, 0.25, 0.5826], ["O", "4c", 0.2614, 0.25, 0.7259], ["O", "8d", 0.2397, 0.5307, 0.008]], "relaxed_in": "r²SCAN", "starting_structure": "a guess, made by putting other elements into another crystal's structure, with its cell estimated from like compounds, by learned potentials and a fit to DFT's volumes"}, "values": {"mean_charges_e": {"Fr": 0.92, "Li": 0.91, "S": 4.1, "O": -1.48}, "mean_basin_volumes_Å3": {"Fr": 39.9, "Li": 3.0, "S": 3.4, "O": 17.1}}, "ground_state": {"method": "r²SCAN", "program": "our DFT code", "energy_above_hull_meV_per_atom": 0, "magnetic_order": "none"}, "notes_on_the_results": {"notes": ["The remaining notes are on the crystal's structure and ground state.", "The crystal's relaxation began in space group P2_1/c with 28 atoms in the primitive cell, and ended within 0.03 Å of the higher symmetry of space group Pnma."]}, "run_times": {"this_property": ["Our DFT code, r²SCAN single point with Bader charges (28 atoms, 90 k-points): 17 s on 16 vCPUs (AMD EPYC)."]}}